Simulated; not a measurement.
{"series": "Reactions of ScCp2Cl in the gas: insertion at Sc–Cl", "what_changes": "the other molecule", "about": "These values are gathered from the members' own records, and the series may have further members that aren't given here. A pair of members is compared in the methods that have both. The methods disagree on it if two put it in opposite orders, each by more than any stated margin, and it's otherwise too close to tell if one is within that margin. Signs are counted likewise. A percentage is null where the mean size is within the margin. Agreement between methods doesn't show that they're right.", "quantities": [{"quantity": "the reaction's enthalpy at 298 K, in kJ/mol", "methods_and_checks": ["Single points in def2-TZVPD in PySCF, on ωB97X-D3(BJ) structures (or in a few cases ωB97X-V's) that the learned potential OrbMol-v2 proposed, with harmonic thermal terms. Each is one reaction of free molecules in the gas, which was listed by rule, and the pair may react faster in another way. Against measurements on small molecules, ωB97M-V missed three of our five marks. Its reaction enthalpies are off by 7 kJ/mol on average (8%) in 27 cases with no transition metal, which passed, and by 20 (24%) in 14 with one, which missed. Its 16 rates of abstraction are off threefold on average, which passed. Its 12 other rates are off twentyfold, and their changes between like cases by 106%, which missed. The worst are its only two of transition metals: Ti(NMe2)4 with NH3 is ten million times too slow, for no known reason, and Fe(CO)4 with H2, which changes spin, 20,000 times too fast. Its 20 activation energies are off by 7 kJ/mol (42%), which missed. In that order CCSD(T), which lacks that Ti case, is off by 6%, 16%, elevenfold, eightfold and 21%. Four more cases have no calculated rate. Nearly all the rates are of silanes and germanes, and none is of Mo, W, Ru, Rh or Ir, nor of an exchange between centres, a silylation, an addition to an oxo or a transfer of O."], "members": [{"member": "ScCp2Cl + SiCl2 → Sc(SiCl3)Cp2 (Cp is cyclopentadienyl, C5H5)", "note": "Its own record has doubts. ", "ωB97M-V": -103.2, "PW6B95-D3(BJ)": -116.1, "PBE0-D3(BJ)": -122.6, "r²SCAN-D4": -118.3}, {"member": "ScCp2Cl + SiH2 → Sc(SiH2Cl)Cp2 (Cp is cyclopentadienyl, C5H5)", "note": "Its own record has doubts.", "ωB97M-V": -163.0, "PW6B95-D3(BJ)": -179.4, "PBE0-D3(BJ)": -184.9, "r²SCAN-D4": -185.4}], "agreement": {"margin": 4.0, "all methods": {"on_each_member's_sign": {"agree": 2, "disagree": 0}, "on_each_pair's_order": {"agree": 1, "disagree": 0}}, "PW6B95-D3(BJ) against ωB97M-V": {"on_each_member's_sign": {"agree": 2, "disagree": 0}, "on_each_pair's_order": {"agree": 1, "disagree": 0}, "mean_difference": -14.6, "mean_absolute_difference_as_percent_of_the_mean_size": 11.0, "mean_absolute_difference_in_changes_between_members_as_percent_of_their_mean_size": 5.9}, "PBE0-D3(BJ) against ωB97M-V": {"on_each_member's_sign": {"agree": 2, "disagree": 0}, "on_each_pair's_order": {"agree": 1, "disagree": 0}, "mean_difference": -20.6, "mean_absolute_difference_as_percent_of_the_mean_size": 15.5, "mean_absolute_difference_in_changes_between_members_as_percent_of_their_mean_size": 4.2}, "r²SCAN-D4 against ωB97M-V": {"on_each_member's_sign": {"agree": 2, "disagree": 0}, "on_each_pair's_order": {"agree": 1, "disagree": 0}, "mean_difference": -18.8, "mean_absolute_difference_as_percent_of_the_mean_size": 14.1, "mean_absolute_difference_in_changes_between_members_as_percent_of_their_mean_size": 12.2}}}]}